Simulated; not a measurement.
{"formula": "Y9Al3N2", "space_group": "P-3m1", "property": "plasma frequency and Fermi velocity", "method": {"name": "r²SCAN", "program": "The DFT code and BoltzTraP2 26.3.1", "known_error": "In our tests on 28 metals, its plasma frequencies missed the measured ones by 13% in the median and were mostly too high, most of all in the magnets Fe and FeSn, at 1.7 and 2.6 times the measured."}, "notes": ["BoltzTraP2 interpolated the bands from 553 irreducible k-points. The sums over the Fermi surface are at 300 K, without spin–orbit coupling. The plasma frequency is Drude's, unscreened. All electrons are taken to have one mean free path λ, which isn't calculated. Correlations that make electrons heavier are left out.", "These are the figures of the magnetic order that is given, and can change much with that order."], "caution": "The crystal's structure or ground state is in some doubt; see the notes after the results.", "values": {"plasma_frequency_eV": 2.31, "rms_fermi_velocity_1e5_m_per_s": 2.57, "resistivity_times_mean_free_path_1e-16_ohm_m2": 26.0, "lowest_plasma_frequency_eV": 2.13, "highest_plasma_frequency_eV": 2.39, "resistivity_times_mean_free_path_along_best_axis_1e-16_ohm_m2": 24.4, "resistivity_times_mean_free_path_along_worst_axis_1e-16_ohm_m2": 29.9, "spin_polarisation_of_current_percent": 1}, "structure": {"cell": {"a": 6.772, "c": 8.309}, "sites": [["Y", "3e", 0.5, 0, 0], ["Y", "6i", 0.1698, 0.8302, 0.3292], ["Al", "1a", 0, 0, 0], ["Al", "2d", "1/3", "2/3", 0.6651], ["N", "2d", "1/3", "2/3", 0.1642]], "relaxed_in": "r²SCAN", "starting_structure": "a guess, made by putting other elements into a known structure and scaling its cell"}, "ground_state": {"method": "r²SCAN", "program": "dft", "energy_above_hull_meV_per_atom": 52, "magnetic_order": "ferromagnetic", "kind_of_order_is_decided_in_this_method": false}, "notes_on_the_results": {"notes": ["The plasma frequency is 2.39 eV in the ab plane and 2.13 along c, with a root mean square of 2.31.", "The resistivity times λ is 24.4 × 10⁻¹⁶ Ω m² in the ab plane and 29.9 along c, with a harmonic mean of 26.0.", "The mean plasma frequency is 1.64 eV for the majority spin and 1.62 eV for the minority spin, which add in squares. In these sums the two spins have 0.44 and 0.28 states per eV and atom, with root-mean-square velocities of 2.35 and 2.89 × 10⁵ m/s. With one relaxation time, the current's spin polarisation is 1%, in favour of the majority spin.", "The remaining notes are on the crystal's structure and ground state.", "The magnetic order is undecided, since the lowest states are too close to rank with confidence. DFT often gives a metal weak moments that the real one lacks, so this one's may not be real."]}, "run_times": {"this_property": ["r²SCAN single point with band energies, 7 runs (14 atoms, 288 k-points, spin-polarised): from 25 s (bands at 38 k-points) to 60 s (bands at 320 k-points) on 16 vCPUs (AMD EPYC), summing to 5.0 min.", "BoltzTraP2, band interpolation and Boltzmann transport, 4 runs (14 atoms, 14 bands): from 4 s (38 irreducible k-points) to 5 s (553 irreducible k-points) on 4 vCPUs (Intel Xeon), summing to 17 s.", "Together these used 81 vCPU-minutes."]}}